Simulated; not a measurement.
{"property": "binding of a point defect to a dislocation", "host": "Mo", "host_structure": "bcc", "dislocation": "⟨100⟩ edge dislocation", "burgers_vector": "⟨100⟩, 3.13 Å long", "line": "⟨011⟩", "glide_plane": "{011}", "defect": "Zn in place of Mo", "series": ["Substitutes for Mo, and its vacancy, at the ⟨100⟩ edge dislocation in Mo, by defect", "Zn in place of Mo at the dislocations of Mo, by dislocation", "Substitutional Zn at the ⟨100⟩ edge dislocation in bcc elements, by host"], "definition": "The defect's energy in the perfect crystal less that at its best place found at the core, each over the same cell without it, so that a positive value means attraction. The defect is defined by the atoms added and removed, and may take any shape.", "cell": "A periodic cell of 588 atoms, 8.9 Å long along the line, has two straight dislocations of opposite sign. Each lies 20 Å from the nearest other, and the cell was strained to cancel its mean normal stresses across the line, which leaves shear stresses of up to 0.5 GPa. One dislocation takes the defect.", "method": "Plane-wave PAW DFT in our DFT code, at 0 K, with no vibrations or spin–orbit coupling. Every run has a cutoff of 330 eV (the middle of its fade, and below the program's default for many elements) and Gaussian smearing of 0.25 eV. PBEsol relaxed the structures, at its own lattice. The values in r²SCAN and RPBE are single points on those, scaled to each one's own volume. Each supercell's energy follows our DFT code's search for lower electronic states, magnetic ones included. The reference is a perfect supercell of 252 atoms with the same length along the line. Forces are under 0.02 eV/Å, with the atoms over 11 Å across the line from the defect held, on a 1×1×2 k-mesh that is shifted by a quarter step. Half-shifted meshes of 2×2×7 and 3×3×7 in the two cells, run from the same moments with no new search, change PBEsol's binding by +0.03 eV, which is added to each method's value. They also decide between places within 0.08 eV.", "search": "At the core the learned potential PET-MAD made 47 relaxations, from unlike sites and from random leaps. DFT relaxed 4 structures: the lowest of those and some sites picked for their strain or bonding. The perfect crystal was searched likewise, with 1 in DFT.", "known_errors": "This kind of calculation narrowly missed its check against measurements. r²SCAN gave 9 of 13 bindings within a factor of 1.5 (median error 18%), while H in Al, N in Fe, O in Ta and Ag in Al were 36 to 70% too weak. Differences between like cases had 13 of 16 signs right, but a median error of 53%, where 50% was allowed. That covers only the hosts Al, Fe, Ni, Cu, Ag, Ta and W. In a test with embedded-atom potentials, this cell bound a vacancy 3% more strongly in W and 0% more strongly in Fe than a cell over twice as wide. In 5 DFT repeats, a line at least half as long again changed the binding by 0.015 eV (3%) on average. In 11 random cases, a search twice as wide and from another seed changed none by over 0.03 eV (3%). On nine bindings in Al, Cu, Mo and W, eight of them in smaller cells, r²SCAN in VASP differed by 0.012 eV (2%) on average, and by at most 0.035 eV (9%). On 27 in Al, Nb and Ta it differed by 0.029 eV (4%) on average, and most for Fe, whose moments differed too: by 0.12 eV (14%) in Ta, and by 0.23 eV in Nb, where our DFT code found no binding. In 58 tests of r²SCAN, PBEsol and RPBE on small cells, these settings gave forces within 0.5% of those at 600 eV with the default cores.", "binding_energy_eV": {"PBEsol": 1.22, "r²SCAN": 1.28, "RPBE": 1.08}, "agreement": "All find attraction. They span 0.20 eV, or 17% of their mean size.", "by_place": {"about": "PBEsol's binding at each unlike place that it relaxed, on the relaxations' mesh, plus the finer meshes' change of the best place's binding. So the other rows can be 0.1 eV off.", "columns": ["x from the core's middle (Å)", "y", "the clean site's volume (% over the crystal's)", "nearest atoms", "binding (eV)"], "rows": [[0.8, -1.4, -6.2, "11 Mo at 2.52–3.05 Å", 1.22], [-0.7, -1.2, 1.6, "11 Mo at 2.59–3.20 Å", 1.05], [0.8, 1.2, 23.7, "9 Mo at 2.62–3.18 Å", 0.4], [3.9, -14.6, -0.3, "14 Mo at 2.72–3.11 Å", 0.0, "between the dislocations"]]}, "structures_in_PBEsol": {"about": "Of the main states. Atoms are given in Å from the guest, with z along the line, and at the core y normal to {011}. The crystal's nearest neighbours are 2.71 Å apart. A Löwdin charge depends on its basis, and suits only a comparison of the two places.", "clean_core": {"atoms_unlike_the_crystal's_by_common_neighbour_analysis_in_4.43_ang_of_line": {"other": 12}}, "at_the_core": {"ang_from_the_core's_middle": 1.6, "side": "the extra half-plane's (compressed)", "clean_site's_Voronoi_volume_percent_over_the_crystal's": -6.2, "nearest_atoms": "11 Mo at 2.52–3.05 Å", "ang_off_its_site": 0.03, "host_atoms_that_moved_over_0.3_bonds": 0, "Lowdin_charge_e": 1.07, "moment_added_to_the_cell_muB": 0.0, "atoms": ["Zn 0.00 0.00 0.00", "Mo 0.57 2.46 0.00", "Mo -1.49 -2.08 0.00", "Mo -1.34 0.26 2.21", "Mo -1.34 0.25 -2.21", "Mo 1.51 -2.12 0.00", "Mo 1.33 0.17 -2.23", "Mo 1.33 0.17 2.23", "Mo -2.67 0.42 0.00", "Mo 2.70 0.30 0.00", "Mo 0.01 -2.13 -2.19", "Mo 0.01 -2.13 2.19", "Mo 2.27 2.53 -2.21", "Mo 2.27 2.53 2.22"]}, "in_the_perfect_crystal": {"nearest_atoms": "14 Mo at 2.74–3.09 Å", "ang_off_its_site": 0.0, "host_atoms_that_moved_over_0.3_bonds": 0, "Lowdin_charge_e": 1.06, "moment_added_to_the_cell_muB": 0.0, "atoms": ["Zn 0.00 0.00 0.00", "Mo -1.58 0.00 -2.24", "Mo 1.58 2.24 0.00", "Mo -1.58 -2.24 0.00", "Mo 1.58 0.00 2.24", "Mo 1.58 0.00 -2.24", "Mo -1.58 0.00 2.24", "Mo -1.58 2.24 0.00", "Mo 1.58 -2.24 0.00", "Mo 0.00 -2.18 -2.18", "Mo 0.00 2.18 2.18", "Mo 0.00 2.18 -2.18", "Mo 0.00 -2.18 2.18", "Mo -3.09 0.00 0.00", "Mo 3.09 0.00 0.00"]}}, "run_times": ["PBEsol relaxation of the host alone in the dipole's cell, with a search for lower electronic states, in our DFT code (588 atoms): 166 s on one H200.", "a search of a defect's sites and shapes, with the learned potential PET-MAD, 2 runs (252 to 588 atoms): 78 to 116 s each on 16 vCPUs (Intel Xeon).", "PBEsol relaxation of the defect in the dipole's cell, with a search for lower electronic states, in our DFT code, 4 runs (588 atoms): 154 to 176 s each on one H100.", "PBEsol single point of the host alone in the dipole's cell, on a finer mesh, in our DFT code (588 atoms): 70 s on one H200.", "PBEsol single point of the defect in the dipole's cell, on a finer mesh, in our DFT code (588 atoms): 71 s on one H100.", "r²SCAN single point of the defect in the dipole's cell, with a search for lower electronic states, in our DFT code (588 atoms): 246 s on one H100.", "r²SCAN single point of the host alone in the dipole's cell, with a search for lower electronic states, in our DFT code (588 atoms): 254 s on one H200.", "RPBE single point of the defect in the dipole's cell, with a search for lower electronic states, in our DFT code (588 atoms): 139 s on one H100.", "RPBE single point of the host alone in the dipole's cell, with a search for lower electronic states, in our DFT code (588 atoms): 136 s on one H200.", "PBEsol relaxation of the host alone in the perfect supercell, with a search for lower electronic states, in our DFT code (252 atoms): 1,207 s on 16 vCPUs (AMD EPYC).", "PBEsol relaxation of the defect in the perfect supercell, with a search for lower electronic states, in our DFT code (252 atoms): 1,747 s on 16 vCPUs (AMD EPYC).", "PBEsol single point of the host alone in the perfect supercell, on a finer mesh, in our DFT code (252 atoms): 23 s on one H200.", "PBEsol single point of the defect in the perfect supercell, on a finer mesh, in our DFT code (252 atoms): 33 s on one H100.", "r²SCAN single point of the defect in the perfect supercell, with a search for lower electronic states, in our DFT code (252 atoms): 55 s on one H100.", "r²SCAN single point of the host alone in the perfect supercell, with a search for lower electronic states, in our DFT code (252 atoms): 2,073 s on 16 vCPUs (AMD EPYC).", "RPBE single point of the defect in the perfect supercell, with a search for lower electronic states, in our DFT code (252 atoms): 33 s on one H100.", "RPBE single point of the host alone in the perfect supercell, with a search for lower electronic states, in our DFT code (252 atoms): 1,298 s on 16 vCPUs (AMD EPYC)."]}